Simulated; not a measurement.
{"title": "Diffusion of Cl through hexagonal NbN, as an interstitial", "series": ["Cl in conducting nitrides, between the sites", "Light impurities in hexagonal NbN, between the sites"], "method": "Plane-wave PAW DFT in VASP 6.6.1, in a neutral periodic cell of the ideal crystal, of fixed size, with no spin–orbit coupling. The supercells have no spin, though PBEsol tested the guest's main structures for a moment. The learned potentials PET-OMat-S 1.0 and PET-MAD-S 1.6 proposed structures and shaped the optimiser's steps, and give none of the values. r²SCAN relaxed them with quicker settings: a coarse 2×2×2 k-mesh, a smearing of 0.2 eV, a cutoff of 400 eV, and softer PAW datasets, some with fewer semicore shells. Those also gave the guest's force constants, by central differences with the host held still. Its final energies are single points at 500 eV, with the recommended or harder datasets, on a 5×5×5 mesh in the coarse mesh's density (Harris's energy), extrapolated from a smearing of 0.1 eV to none. For those each structure was given any symmetry that it had within 0.1 Å, and stretched to those datasets' lattice, which was relaxed at 800 eV. r²SCAN+rVV10, PBEsol and RPBE gave single points at those structures on the coarse mesh, stretched to each one's own lattice (for r²SCAN+rVV10 only to first order, by the pressure), and take r²SCAN's correction for the mesh and its force constants. Each relaxed its own gases and elements.", "search": "Between them the potentials found 31 forms and tried 201 paths. r²SCAN's runs on those that could matter numbered 55 for single points, 1 for relaxations and 3 for searches for saddles. Each new saddle that converged was followed down to its ends. Twenty random cases were searched again, harder and from another seed but with the same potentials. They gave no path that was over 0.02 eV (1%) lower. The guest may push out a host atom that stays near, but the crystal has no other defect. In a real film, grain boundaries are often much faster than the lattice.", "definitions": "A migration barrier is the highest saddle of the lowest path found on which the guest can travel without end in those directions, over its lowest form. Directions are on the conventional cell's three axes. The diffusivity is a lone interstitial's, from harmonic transition-state theory for each hop found, summed over the crystal's network of them. It counts only the guest's own vibrations, and leaves out the host's, tunnelling, recrossing, expansion, melting and changes of phase. The theory fails where a barrier is under a few kT, and an error of 0.1 eV is 0.75 decades at 400 °C. The activation energy and D₀ are those of the tangent to ln D against 1/kT. The permeability is the interstitials' steady flux times a film's thickness, with 1 bar of each named gas on one side and no guest on the other. It assumes a dilute solution, surfaces in equilibrium with the gases, and that no compound of the guest forms, so under a reactive gas it's only a coefficient, to be scaled down to the guest's real activity. A relaxation volume is the defect's swelling of the crystal at a fixed shape: the rise in the cell's pressure times its volume, over the bulk modulus for an even scaling of the perfect crystal. A free crystal's can differ much where the crystal is anisotropic or its atoms shift under pressure, and a small one even in sign. The strain energy is roughly what the even swelling would release, and hasn't been taken off.", "known_errors": "We found no sound measurement for this sort of guest and host, so these values are unchecked. In tests, a still finer mesh moved barriers by up to 0.04 eV (3%) in eight cases, harder datasets at 600 eV by up to 0.01 eV (1%) in six, and a self-consistent density by as much in five. The fine mesh's own correction can be 0.2 eV (about 10%), so the path that the coarse one chose may not be quite the lowest. The cell's size wasn't tested. Relaxation volumes come from the coarse mesh, and were up to 12% off for five interstitials, and probably about 20% for copper's vacancy, though one doubtful test gave 50%. A hop that seemed to lie well under the highest had only one single point, which can miss its top.", "doubts": ["Some of these results are doubtful; see the notes after them."], "host": {"name": "hexagonal NbN", "structure": "WC type", "space_group": "P-6m2 (187)", "r²SCAN lattice constants, Å": [2.952, 2.952, 2.875], "r²SCAN bulk modulus, under a uniform stretch with no relaxation, GPa": 333, "supercell": "128 sites, about 12 Å or more from their images", "formation energy, eV per atom": {"r²SCAN": -1.34, "r²SCAN+rVV10": -1.41, "PBEsol": -1.35, "RPBE": -0.97}, "r²SCAN mean Bader charges, e": {"Nb": 1.58, "N": -1.58}}, "traps": "In r²SCAN, the N vacancy binds this guest by 8.29 eV. In r²SCAN, the Nb vacancy binds this guest by 4.87 eV. With vacancies in equilibrium, r²SCAN has at most about 10^-27 of the guests as interstitials at 400 °C. So a measured diffusivity would be that much lower, unless the guest moves faster with vacancies, which wasn't calculated. Such traps lower the effective diffusivity, but not the steady permeation by interstitials.", "values": {"migration barrier along [0 0 1], eV": {"static": {"r²SCAN": 3.64, "r²SCAN+rVV10": 3.6, "PBEsol": 3.28, "RPBE": 3.3}, "with zero-point energies": {"r²SCAN": 3.63, "r²SCAN+rVV10": 3.59, "PBEsol": 3.27, "RPBE": 3.29}}, "migration barrier in all three dimensions, eV": {"static": {"r²SCAN": 4.21, "r²SCAN+rVV10": 4.16, "PBEsol": 3.86, "RPBE": 3.9}, "with zero-point energies": {"r²SCAN": 4.2, "r²SCAN+rVV10": 4.15, "PBEsol": 3.84, "RPBE": 3.89}}, "agreement": "r²SCAN, r²SCAN+rVV10, PBEsol and RPBE put the lowest static barrier from 3.28 to 3.64 eV, a spread of 10% of r²SCAN's value.", "diffusivity in the fastest direction": {"direction, in r²SCAN at 400 °C": "along [0 0 1]", "log₁₀ D, with D in m²/s": {"100 °C": {"r²SCAN": -55.9, "r²SCAN+rVV10": -55.3, "PBEsol": -51.0, "RPBE": -51.3}, "400 °C": {"r²SCAN": -34.0, "r²SCAN+rVV10": -33.6, "PBEsol": -31.3, "RPBE": -31.4}, "800 °C": {"r²SCAN": -23.8, "r²SCAN+rVV10": -23.6, "PBEsol": -22.1, "RPBE": -22.2}}, "activation energy at 400 °C, eV": {"r²SCAN": 3.64, "r²SCAN+rVV10": 3.6, "PBEsol": 3.28, "RPBE": 3.3}, "log₁₀ D₀ at 400 °C, with D₀ in m²/s": {"r²SCAN": -6.7, "r²SCAN+rVV10": -6.7, "PBEsol": -6.7, "RPBE": -6.7}}, "diffusivity in the slowest direction": {"direction, in r²SCAN at 400 °C": "within the (0 0 1) plane", "log₁₀ D, with D in m²/s": {"100 °C": {"r²SCAN": -63.5, "r²SCAN+rVV10": -62.8, "PBEsol": -58.7, "RPBE": -59.3}, "400 °C": {"r²SCAN": -38.1, "r²SCAN+rVV10": -37.8, "PBEsol": -35.5, "RPBE": -35.8}, "800 °C": {"r²SCAN": -26.4, "r²SCAN+rVV10": -26.2, "PBEsol": -24.8, "RPBE": -25.0}}, "activation energy at 400 °C, eV": {"r²SCAN": 4.21, "r²SCAN+rVV10": 4.16, "PBEsol": 3.85, "RPBE": 3.9}, "log₁₀ D₀ at 400 °C, with D₀ in m²/s": {"r²SCAN": -6.6, "r²SCAN+rVV10": -6.6, "PBEsol": -6.6, "RPBE": -6.6}}, "log₁₀ of the permeability in the fastest direction, in atoms m⁻¹ s⁻¹": {"under Cl₂": {"100 °C": {"r²SCAN": -141.0, "r²SCAN+rVV10": -139.1, "PBEsol": -132.7, "RPBE": -136.3}, "400 °C": {"r²SCAN": -70.3, "r²SCAN+rVV10": -69.2, "PBEsol": -65.7, "RPBE": -67.7}, "800 °C": {"r²SCAN": -37.5, "r²SCAN+rVV10": -36.8, "PBEsol": -34.6, "RPBE": -35.8}}, "under HCl and H₂": {"100 °C": {"r²SCAN": -154.3, "r²SCAN+rVV10": -152.3, "PBEsol": -145.5, "RPBE": -148.7}, "400 °C": {"r²SCAN": -77.8, "r²SCAN+rVV10": -76.7, "PBEsol": -73.0, "RPBE": -74.8}, "800 °C": {"r²SCAN": -42.3, "r²SCAN+rVV10": -41.6, "PBEsol": -39.3, "RPBE": -40.4}}}}, "the lowest form, in r²SCAN": {"form": "The guest is on a site of N, 0.04 Å from its centre. Site with no atom of its own within 0.7 Å: N (2.9 Å from the guest). An atom of N (3.0 Å from the guest) lies off the sites, or shares one. An atom of N (3.0 Å from the guest) lies off the sites, or shares one.", "guest's nearest atoms' distances, Å": {"Nb": [2.38, 2.38, 2.38, 2.38, 2.39, 2.39], "N": [2.94, 2.95, 2.95, 2.98, 3.0, 3.0, 3.0, 3.01, 3.01]}, "guest's Bader charge, e": -0.94, "guest's Bader volume, Å³": 13.5, "quanta of the guest's vibrations, meV": [49, 51, 53], "relaxation volume, Å³": 22.2, "strain energy of the fixed cell, eV": 0.36, "atoms around the guest (x y z from it, Å)": "Nb 0.05 -1.83 -1.52; Nb 0.05 -1.83 1.52; Nb 1.61 0.90 -1.51; Nb 1.61 0.90 1.51; Nb -1.47 0.94 -1.64; Nb -1.47 0.94 1.64; N -1.46 2.55 0.00; N 0.06 -0.01 -2.94; N 0.06 -0.01 2.94; N -1.45 -2.60 0.00; N -2.93 0.00 0.65; N -2.93 0.00 -0.65; N 1.55 2.57 0.00; N 3.01 0.01 0.00; N 1.52 -2.60 0.00"}, "the highest saddle for travel along [0 0 1], in r²SCAN": {"on a hop in which": "the guest moves 0.93 Å", "form": "The guest lies 1.68 Å from the nearest site, which is one of N.", "guest's nearest atoms' distances, Å": {"N": [2.12, 2.14, 2.14], "Nb": [2.32, 2.32, 2.35, 2.35, 2.35, 2.35]}, "guest's Bader charge, e": -0.86, "guest's Bader volume, Å³": 11.2, "quanta of the guest's vibrations across the path, meV": [63, 65], "relaxation volume, Å³": 19.9, "strain energy of the fixed cell, eV": 0.29, "atoms around the guest (x y z from it, Å)": "N 1.83 1.05 0.26; N -1.89 1.01 -0.09; N -0.07 -2.14 -0.09; Nb 1.51 -1.02 -1.43; Nb -0.13 1.82 -1.43; Nb -1.61 -0.93 -1.43; Nb 1.60 -0.86 1.50; Nb 0.06 1.81 1.50; Nb -1.60 -0.92 1.46; N 1.45 0.84 -2.84; N -1.52 0.85 2.90; N -0.03 -1.74 2.90; N -1.56 0.85 -2.88; N -0.04 -1.78 -2.88; N 1.50 0.87 2.95; N -0.04 3.45 0.03; N 2.97 -1.75 0.03"}, "the highest saddle for travel in all three dimensions, in r²SCAN": {"on a hop in which": "the guest moves 1.05 Å", "form": "The guest lies 1.09 Å from the nearest site, which is one of N. Site with no atom of its own within 0.7 Å: N (1.1 Å from the guest). An atom of N (1.7 Å from the guest) lies off the sites, or shares one.", "guest's nearest atoms' distances, Å": {"N": [1.71], "Nb": [2.13]}, "guest's Bader charge, e": -0.5, "guest's Bader volume, Å³": 11.2, "quanta of the guest's vibrations across the path, meV": [51, 72], "relaxation volume, Å³": 19.7, "strain energy of the fixed cell, eV": 0.29, "atoms around the guest (x y z from it, Å)": "N 1.66 0.08 0.39; Nb -0.77 1.48 -1.33; Nb 1.13 -1.52 -1.16; N -2.23 0.38 0.37; Nb -0.62 1.27 1.84; N -0.54 -2.37 0.36; Nb 1.05 -1.46 1.82; Nb -2.05 -1.35 -1.13; N 1.01 0.35 -2.61; Nb -2.03 -1.37 1.78; N -0.56 2.97 0.31; Nb 2.53 1.22 -1.16; Nb 2.54 1.23 1.82; N -2.07 0.36 -2.63; N 0.98 0.34 3.22; N -0.50 -2.23 -2.58; N 2.53 -2.33 0.32"}, "path": {"about": "These hops can be repeated without end, with any steps between forms that differ by under 0.35 Å, which are taken to have no barrier and aren't listed. Energies here are r²SCAN's with the quicker settings, which can be 0.1 eV or more off, over form A, which is the lowest. A form with no energy wasn't fully relaxed in DFT, and its shape may be a learned potential's. A is in none of these hops, so the barrier includes their forms' height over it, and reaching them from A may cost more.", "forms": {"A": {"energy, eV": 0.0, "form": "The guest is on a site of N, 0.04 Å from its centre. Site with no atom of its own within 0.7 Å: N (2.9 Å from the guest). An atom of N (3.0 Å from the guest) lies off the sites, or shares one. An atom of N (3.0 Å from the guest) lies off the sites, or shares one.", "guest's nearest atoms' distances, Å": {"Nb": [2.38, 2.38, 2.38, 2.38, 2.39, 2.39], "N": [2.94, 2.95, 2.95, 2.98, 3.0, 3.0, 3.0, 3.01, 3.01]}}, "B": {"energy, eV": null, "form": "The guest lies 1.76 Å from the nearest site, which is one of N.", "guest's nearest atoms' distances, Å": {"N": [2.17, 2.17, 2.17], "Nb": [2.2, 2.21, 2.21, 2.59, 2.59, 2.59]}}}, "hops": [{"from": "B", "to": "B", "top, eV": null, "note": "No saddle was shown to join these forms. The path is a learned potential's or a straight one, which DFT checked only by single points."}, {"from": "B", "to": "B", "in which": "the guest moves 0.93 Å", "top, eV": 3.78}]}, "notes_on_the_results": {"doubts": ["The fixed cell holds 0.36 eV of strain with the lowest interstitial, and in a larger one its energy would probably be lower by half of that or more.", "The fixed cell holds 0.29 eV of strain with the highest saddle, and in a larger one its energy would probably be lower by half of that or more.", "The fixed cell holds 0.29 eV of strain with the highest saddle of a further direction, and in a larger one its energy would probably be lower by half of that or more.", "So high a barrier has many rival paths, and may be too high."]}, "run_times": ["a perfect crystal, relaxed in r²SCAN in VASP, 3 runs (1 to 2 atoms): 56 to 270 s each on 32 vCPUs (AMD EPYC).", "a perfect crystal, relaxed in PBEsol in VASP, 2 runs (1 to 2 atoms): 43 to 106 s each on 32 vCPUs (AMD EPYC).", "a perfect crystal, relaxed in RPBE in VASP, 2 runs (1 to 2 atoms): 41 to 94 s each on 32 vCPUs (AMD EPYC).", "a perfect crystal, relaxed in r²SCAN+rVV10 in VASP, 2 runs (1 to 2 atoms): 102 to 156 s each on 32 vCPUs (AMD EPYC).", "a reference gas, relaxed in r²SCAN in VASP, with its vibrations, 4 runs (2 atoms): 197 to 351 s each on 16 vCPUs (AMD EPYC).", "a reference gas, relaxed in PBEsol in VASP, with its vibrations, 4 runs (2 atoms): 118 to 195 s each on 16 vCPUs (AMD EPYC).", "a reference gas, relaxed in RPBE in VASP, with its vibrations, 4 runs (2 atoms): 90 to 185 s each on 16 vCPUs (AMD EPYC).", "a reference gas, relaxed in r²SCAN+rVV10 in VASP, with its vibrations, 4 runs (2 atoms): 550 to 1,448 s each on 16 vCPUs (AMD EPYC).", "single points in r²SCAN and r²SCAN+rVV10 in VASP, with Bader charges by critic2, and r²SCAN's levels on the fine mesh, 5 runs (128 to 129 atoms): 3,508 to 22,448 s each on 32 vCPUs (AMD EPYC, Intel Xeon).", "a PBEsol single point in VASP, on the coarse mesh, 5 runs (128 to 129 atoms): 962 to 1,310 s each on 16 vCPUs (AMD EPYC).", "a RPBE single point in VASP, on the coarse mesh, 5 runs (128 to 129 atoms): 1,068 to 3,037 s each on 16 vCPUs (AMD EPYC).", "a search for forms and paths with the learned potential PET-OMat-S 1.0, which only proposes structures (129 atoms): 3,035 s on 8 vCPUs (AMD EPYC).", "a search for forms and paths with the learned potential PET-MAD-S 1.6, which only proposes structures (129 atoms): 2,789 s on 8 vCPUs (AMD EPYC).", "the choice of the next runs, with any further paths from the learned potential PET-OMat-S 1.0, 7 runs: 3 to 8 s each on 4 vCPUs (AMD EPYC).", "a r²SCAN single point in VASP, to screen a proposed structure, 55 runs (129 atoms): 554 to 1,612 s each on 16 vCPUs (AMD EPYC, Intel Xeon).", "a r²SCAN relaxation in VASP, with the guest's force constants (129 atoms): 4,094 s on 32 vCPUs (AMD EPYC).", "a r²SCAN search for a saddle in VASP, with the guest's force constants and a descent to its ends, 3 runs (129 atoms): 7,164 to 9,395 s each on 32 vCPUs (AMD EPYC, Intel Xeon).", "PBEsol single points in VASP, with and without spin, 2 runs (129 atoms): 3,107 to 5,119 s each on 16 vCPUs (AMD EPYC)."]}